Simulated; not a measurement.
{"formula": "Y4PdAl", "space_group": "F-43m", "property": "plasma frequency and Fermi velocity", "method": {"name": "r²SCAN", "program": "The DFT code and BoltzTraP2 26.3.1", "known_error": "In our tests on 28 metals, its plasma frequencies missed the measured ones by 13% in the median and were mostly too high, most of all in the magnets Fe and FeSn, at 1.7 and 2.6 times the measured."}, "notes": ["BoltzTraP2 interpolated the bands from 560 irreducible k-points. The sums over the Fermi surface are at 300 K, without spin–orbit coupling. The plasma frequency is Drude's, unscreened. All electrons are taken to have one mean free path λ, which isn't calculated. Correlations that make electrons heavier are left out."], "values": {"plasma_frequency_eV": 1.6, "rms_fermi_velocity_1e5_m_per_s": 1.69, "resistivity_times_mean_free_path_1e-16_ohm_m2": 34.9}, "structure": {"cell": {"a": 13.625}, "sites": [["Y", "16e", 0.1054, 0.1054, 0.1054], ["Y", "24f", 0.3149, 0, 0], ["Y", "24g", 0.5576, 0.25, 0.25], ["Pd", "16e", 0.8946, 0.8946, 0.8946], ["Al", "16e", 0.3282, 0.3282, 0.3282]], "relaxed_in": "r²SCAN", "starting_structure": "a guess, made by putting other elements into another crystal's structure, and relaxing or resizing it with learned potentials"}, "ground_state": {"method": "r²SCAN", "program": "dft", "energy_above_hull_meV_per_atom": 0, "magnetic_order": "none"}, "notes_on_the_results": {"notes": ["On their own k-mesh, these sums have 0.90 states per eV and atom at the Fermi level."]}, "run_times": {"this_property": ["r²SCAN single point with band energies, 12 runs (24 atoms, 4×4×4 k-mesh): from 13 s (bands at 10 k-points) to 2.4 min (bands at 320 k-points) on 16 vCPUs (AMD EPYC), summing to 16 min.", "BoltzTraP2, band interpolation and Boltzmann transport, 6 runs (24 atoms, 13 bands): from 3 s (10 irreducible k-points) to 11 s (560 irreducible k-points) on 4 vCPUs (AMD EPYC), summing to 33 s.", "Together these used 4.3 vCPU-hours."]}}